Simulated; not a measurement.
{"property": "nucleation of a metal on a surface: a small cluster, flat against heaped", "metal": "Pd", "atoms": 5, "substrate": "bare TiC(100)", "series": ["Pd clusters on bare TiC(100), by the number of atoms", "Clusters of 5 atoms on bare TiC(100), by the metal", "Clusters of 5 Pd atoms, by the substrate"], "slab": "The slab was cut from the bulk crystal, with 4 atomic layers. The lowest 2 are held at the bulk's places. Its cell has 104 atoms. ", "method": "Plane-wave PAW DFT, with a dipole correction, a 3×3 k-mesh and 0.15 eV of Gaussian smearing, from which the energies are extrapolated to none. r²SCAN+rVV10 (cutoff 450 eV) chose the structures. RPBE (420 eV) and PBEsol (420 eV) relaxed those again wherever they give a value, with no wider search. All are on r²SCAN+rVV10's lattice. In the DFT code each final energy had a search for lower electronic states with collinear spins, which doesn't try every magnetic order. There is no spin–orbit, zero-point or thermal term, and no vibrations were calculated. The free atom is in each method's lowest state, which needn't be the real atom's.", "search": "The learned potentials PET-MAD-S v1.6.0 and PET-OMat-S v1.0.0 (with D3) and a third one relaxed 470 random, grown and altered starts, and any that split or came within 4.3 Å of its periodic image was dropped. r²SCAN+rVV10 at 450 eV on a 2×2 k-mesh shifted off Γ began to relax 19 of their low structures, and went on with 2, of which 2 had the full settings. A potential also chose some of the relaxations' steps, but every structure here ends on DFT's own forces (at most 0.06 eV/Å, or 0.08 in the other relaxed methods).", "definitions": "A cluster is heaped if an atom sits on top of others, or stands over 1.2 Å above one and clearly further from the slab, so an upright one counts. Any other is called flat, and can be tilted, puckered or even three-dimensional. Either may be a saddle. One under which a bond of the slab has parted counts apart, as reacted. Reactions, alloying and defects weren't searched for. But for their difference, the energies are of the lower of flat and heaped, and a positive binding is a gain.", "known_errors": "This method missed our own marks against measurements. In r²SCAN+rVV10, dimers' binding on metals had a median error of 47% (0.09 eV; always guessing the measured median gives 34%), too strong in 6 of 14, with the right sign in 10 of 11 changes over 0.1 eV. Lone atoms' binding, nearly all on metals, had a median error of 26% (0.53 eV; always guessing the measured median gives 15%), too strong in 21 of 26, with the right sign in 48 of 62 changes over 0.1 eV. Whether the flat cluster of six is the lower gave the observed wetting in 50 of 59 pairs, and wrongly said 'wets' in 9 and 'does not wet' in 0, while guessing that metals alone are wetted gets 50. No nitride, silica or passivated face was among these. A search of twice the effort from another seed, on 25 random pairs of this sort, ended over 0.1 eV lower for 8 of 129 structures and as much higher for 1 (by at most 1.2 eV, or 11% of that one's binding against free atoms). It found 6 forms that the first hadn't, and missed 3. With a denser mesh (and a metal one layer thicker) or a wider sheet, the binding per atom of 12 clusters of four against free atoms moved by at most 0.09 eV (2%). Heaped less flat moved by at most 0.11 eV (10% of its mean size), but for one case whose new search missed the lowest heap, by 2.0 eV.", "doubts": ["Bulk Pd is magnetic in r²SCAN+rVV10 and RPBE, which the real metal isn't."], "energies_eV": {"heaped less flat, for the whole cluster (positive if flat is lower)": {"r²SCAN+rVV10": 0.21, "RPBE": 0.08, "PBEsol": 0.07}, "binding per atom, against lone adatoms": {"r²SCAN+rVV10": 0.42, "RPBE": 0.29, "PBEsol": 0.45}, "binding of the last atom, against a lone adatom": {"r²SCAN+rVV10": 0.5, "RPBE": 0.33, "PBEsol": 0.52}, "energy per atom over the bulk metal": {"r²SCAN+rVV10": 0.5, "RPBE": 0.26, "PBEsol": 0.41}, "binding per atom, against free atoms": {"r²SCAN+rVV10": 3.94, "RPBE": 2.84, "PBEsol": 4.03}, "binding against two clusters, of 3 and 2 atoms": {"r²SCAN+rVV10": 0.74, "RPBE": 0.45, "PBEsol": 0.77}}, "agreement_on_the_sign": {"heaped less flat, for the whole cluster (positive if flat is lower)": "all 3 methods agree", "binding per atom, against lone adatoms": "all 3 methods agree"}, "structures_in_r²SCAN+rVV10": {"surface_cell_ang": [[11.02, 0.0], [0.0, 11.02]], "flat": {"shape": "planar", "raised_atoms": 0, "distances_between_neighbours_ang": [2.74, 2.75, 2.78, 2.79, 2.8], "each_atom's_nearest_in_the_slab_ang": ["C 1.97", "C 1.99", "C 1.97", "C 1.99", "C 1.98"], "heights_over_the_clean_slab's_highest_atom_but_H_ang": [1.91, 1.92, 1.93, 1.92, 1.9], "largest_move_of_a_slab_atom_but_H_ang": 0.07, "bader_charge_e": -0.91, "atoms'_Hirshfeld_moments_muB": [0.0, 0.0, 0.0, 0.0, 0.0], "moment_of_the_cell_muB": 0.0, "work_function_eV": 3.76, "binding_within_the_cluster_lifted_off_and_frozen_eV": 6.59, "binding_of_that_frozen_cluster_to_the_slab_eV": 13.13, "distance_to_its_periodic_image_ang": 4.6, "atoms_from_its_middle_ang": ["Pd -2.94 -0.17 -0.01", "Pd -0.52 -1.58 0.00", "Pd 1.18 0.61 0.02", "Pd -1.20 2.01 0.00", "Pd 3.48 -0.86 -0.02"], "nearest_slab_atoms_ang": ["C 1.20 0.67 -1.95", "C -3.07 -0.20 -1.97", "C 3.75 -1.06 -1.97", "C -0.50 -1.92 -1.96", "C -1.37 2.38 -1.95", "Ti -0.94 0.23 -2.01", "Ti 1.63 -1.52 -2.00", "Ti 3.34 1.13 -2.01", "Ti 0.79 2.83 -2.02", "Ti -2.65 -2.37 -2.01", "Ti -3.52 1.97 -2.01", "Ti -5.17 -0.62 -2.01", "Ti 4.17 -3.20 -2.02", "Ti -0.08 -4.04 -2.02", "Ti -1.79 4.49 -2.02"]}, "heaped": {"shape": "three-dimensional", "raised_atoms": 1, "distances_between_neighbours_ang": [2.65, 2.65, 2.65, 2.65, 2.73, 2.73, 2.73, 2.73], "each_atom's_nearest_in_the_slab_ang": ["C 1.99", "C 1.99", "Ti 3.79", "C 1.99", "C 1.99"], "heights_over_the_clean_slab's_highest_atom_but_H_ang": [1.9, 1.9, 3.72, 1.9, 1.9], "largest_move_of_a_slab_atom_but_H_ang": 0.08, "bader_charge_e": -0.86, "atoms'_Hirshfeld_moments_muB": [0.0, 0.0, 0.0, 0.0, 0.0], "moment_of_the_cell_muB": 0.0, "work_function_eV": 4.65, "binding_within_the_cluster_lifted_off_and_frozen_eV": 9.62, "binding_of_that_frozen_cluster_to_the_slab_eV": 9.89, "distance_to_its_periodic_image_ang": 7.3, "atoms_from_its_middle_ang": ["Pd -0.38 1.89 -0.36", "Pd 1.89 0.38 -0.36", "Pd 0.00 0.00 1.46", "Pd -1.89 -0.38 -0.36", "Pd 0.38 -1.89 -0.36"], "nearest_slab_atoms_ang": ["C -2.16 -0.44 -2.33", "C 0.44 -2.16 -2.33", "C 2.16 0.44 -2.33", "C -0.44 2.16 -2.33", "Ti 0.00 0.00 -2.34", "Ti -2.59 1.73 -2.35", "Ti 1.73 2.59 -2.35", "Ti -1.73 -2.59 -2.35", "Ti 2.59 -1.73 -2.35", "Ti -0.86 4.26 -2.36", "Ti -4.26 -0.86 -2.36", "Ti 0.86 -4.26 -2.36", "Ti 4.26 0.86 -2.36"]}}, "lone_adatom": {"binding_against_the_free_atom_eV": {"r²SCAN+rVV10": 3.53, "RPBE": 2.55, "PBEsol": 3.59}, "in_r²SCAN+rVV10": {"each_atom's_nearest_in_the_slab_ang": ["C 1.95"], "heights_over_the_clean_slab's_highest_atom_but_H_ang": [1.88], "largest_move_of_a_slab_atom_but_H_ang": 0.07, "bader_charge_e": -0.19, "atoms'_Hirshfeld_moments_muB": [0.0], "moment_of_the_cell_muB": 0.0, "work_function_eV": 4.16}}, "free_atom's_unpaired_electrons": {"r²SCAN+rVV10": 0.0, "RPBE": 0.0, "PBEsol": 0.0}, "bulk_metal_cohesive_energy_eV": {"r²SCAN+rVV10": 4.44, "RPBE": 3.09, "PBEsol": 4.44}, "clean_slab_in_r²SCAN+rVV10": {"work_function_eV": 4.5}, "other_runs": "Those of the lone adatom, the clean slab and the other references are in this pair's record of two atoms, and each smaller cluster's in its own.", "run_times": ["relaxations with a learned potential, and not DFT, 5 runs (109 atoms): 1 to 20 s each on one shared H100.", "search for a cluster's structures on the learned potential PET-MAD-S v1.6.0 (109 atoms): 468 s on 8 vCPUs (AMD EPYC).", "search for a cluster's structures on the learned potential PET-OMat-S v1.0.0 (109 atoms): 287 s on 8 vCPUs (AMD EPYC).", "r²SCAN+rVV10 points of a first look at a cluster, in the DFT code, 9 runs (109 atoms): 10 to 16 s each on one H100.", "r²SCAN+rVV10 points of a first look at a cluster (first steps chosen on PET-OMat-S v1.0.0, corrected to them), in the DFT code, 5 runs (109 atoms): 16 to 18 s each on one H100.", "r²SCAN+rVV10 points of a first look at a cluster (first steps chosen on PET-MAD-S v1.6.0, corrected to them), in the DFT code, 5 runs (109 atoms): 18 to 31 s each on one H100.", "r²SCAN+rVV10 points that relax a cluster, with the search for lower states, in the DFT code, 2 runs (109 atoms): 36 to 44 s each on one H100.", "RPBE points that relax a cluster, with the search for lower states, in the DFT code, 2 runs (109 atoms): 25 s each on one H100.", "PBEsol points that relax a cluster, with the search for lower states, in the DFT code, 2 runs (109 atoms): 23 to 29 s each on one H100.", "r²SCAN+rVV10 single points of a cluster lifted off its slab, with the search for lower states, in the DFT code, 2 runs (5 atoms): 12 to 16 s each on one H100."]}